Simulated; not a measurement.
{"material": "P6₃/mmc K₃Bi(10-10) on Ibam SiSe₂(110)", "family": "junctions of semiconductors and insulators", "design": {"substrate": "SiSe2", "film": "K3Bi", "fit": 1}, "method": "One abrupt interface between two stoichiometric slabs in vacuum, at 0 K, with the film strained to the substrate. Indices are on the axes of each space group's standard setting. Each crystal was relaxed beforehand in r²SCAN+rVV10 in VASP. The learned potential PET-MAD ranked its faces and endings, and with D3 chose the arrangement, and but for magnetic metals and some other magnets set the film's thinning and inner displacements and each slab's far face, which DFT holds as they are. r²SCAN+rVV10 in our DFT code (PAW, 480 eV, dipole correction) relaxed up to 6 Å on each side of the interface, and the same atoms of each slab alone, for up to three pairs of endings. The values are those of the pair with the highest work of separation less the cost of its two cuts, which is the potential's less what the bare slabs gain in DFT. Band edges are those of the unstrained bulk crystals in HSE06, plus any spin–orbit shift, lined up by the atoms' potentials in each slab's middle, and followed to the interface along any field there. The spin–orbit shifts of K₃Bi are HSE06's own, on that build. They're how far the whole zone's edges move, against the mean potential, when the coupling is turned on. The spin–orbit shifts of SiSe₂ are from r²SCAN in VASP.", "check_against_measurements": {"summary": "The valence offsets were compared with published measurements on 103 pairs, whatever face was measured, and the conduction offsets on 40, many of them derived from measured gaps. They were 0.91 and 0.93 eV off (root mean square). Half of the valence offsets were within 0.38 eV, but 19 missed by over 1 eV, and the worst by 3.9 eV. Sorted afterwards, those with a face that is said to be made neutral by a partly filled plane, or with a warning of a field, did no better than predicting no change, and those with a gap of over 6 eV were about 1.2 eV off. The work and the dipole are unchecked. About a fifth of the library was added after this comparison: most of its magnets, ordered alloys and semimetals, every crystal of over 24 atoms, and those with Pr, Nd or a noble gas.", "properties": {"valence offset": {"bar": "missed, with a mean error in a change of 0.92 eV, against a bar of 0.35 and 1.76 for predicting no change", "least_change_taken_as_resolved": "0.95 eV"}, "conduction offset": {"bar": "missed, with a mean error in a change of 0.70 eV, against a bar of 0.35 and 1.42 for predicting no change", "least_change_taken_as_resolved": "0.95 eV"}}}, "known_limit": "Our DFT code often warns that a k-mesh, which is shifted off Γ, lacks the crystal's symmetry. For 107 bulk crystals with that warning, the HSE06 gaps were within 0.1 eV of VASP's. Its effect on the slabs is untested.", "warnings": ["Nothing tests how far the two crystals would react in time, or whether this interface could be grown. Other faces, endings or oxygen contents can give very different values."], "caution": "Some of these results are doubtful; see the notes after them.", "substrate": {"formula": "SiSe2", "space_group": "Ibam", "lattice_lengths_A": [6.008, 9.642, 5.851], "face": "(110)", "cells_in_the_ending": 1, "outer_planes_before_relaxing": "Se, Se at 1.3 Å, Si₂ at 1.7 Å, Se at 2.2 Å", "on_the_relaxed_bare_face": "each element's outermost atom lies at a depth of 0.0 Å for Se and 1.7 Å for Si", "hse06_gap_eV": 2.65, "r2scan_rvv10_gap_without_spin_orbit_coupling_eV": 2.04, "spin_orbit_coupling_included": true, "bare_ionisation_energy_eV": 6.19, "bare_electron_affinity_eV": 3.53}, "film": {"formula": "K3Bi", "space_group": "P6_3/mmc", "lattice_lengths_A": [6.129, 6.129, 10.856], "face": "(10-10)", "cells_in_the_ending": 1, "outer_planes_before_relaxing": "K, K₂Bi at 1.8 Å (the cut goes through a plane of K₂, and leaves it partly filled, with K)", "on_the_relaxed_bare_face": "each element's outermost atom lies at a depth of 0.0 Å for K and 1.9 Å for Bi", "note": "The lattice lengths are the unstrained crystal's, and the bare levels the strained film's.", "hse06_gap_eV": 0.06, "r2scan_rvv10_gap_without_spin_orbit_coupling_eV": 0.44, "spin_orbit_coupling_included": true, "bare_ionisation_energy_eV": 2.17, "bare_electron_affinity_eV": 2.1}, "fit": "1 cell of K₃Bi(10-10) on 2 of SiSe₂(110), with [1-210] along [001], in 66.5 Å² and 88 atoms; the film is strained by +4.6% and −4.5% in the plane and +0.5% along its normal", "values": {"valence_offset_eV": 2.46, "conduction_offset_eV": -0.13, "work_of_separation_J_per_m2": 0.25, "shortest_distance_across_A": 3.31, "interface_dipole_eV": -1.56, "alignment": "between types I and II, as the two conduction edges are nearly level"}, "standard_errors": {}, "definitions": {"valence_offset_eV": "The film's valence edge less the substrate's.", "conduction_offset_eV": "The film's conduction edge less the substrate's.", "work_of_separation_J_per_m2": "The energy to part the interface into two relaxed slabs, with the film still strained.", "shortest_distance_across_A": "The shortest distance between an atom of the substrate and one of the film.", "interface_dipole_eV": "How far joining raises the film's levels against the substrate's, from where a common vacuum level puts them."}, "search": ["the learned potential PET-MAD, with D3's dispersion, relaxed 32 placings, and has a work of separation of 0.42 J/m² for this one", "SiSe₂ ends, before relaxing and in one cell of its face, in Se, Se at 1.3 Å, Si₂ at 1.7 Å, Se at 2.2 Å", "K₃Bi ends, before relaxing and in one cell of its face, in K, K₂Bi at 1.8 Å (the cut goes through a plane of K₂, and leaves it partly filled, with K)"], "other_endings": [], "bonding": "shortest distance across 3.31 Å (K–Se, the film's atom first); contacts within 1.17 times their covalent radii and 0.7 Å of both atoms' shortest: K–Se 10.5 per nm² at 3.31–3.78 Å", "structure": {"cell_A": [[5.851, 0.0, 0.0], [0.0, 11.36, 0.0], [0.0, 0.0, 60.48]], "symbols": "Se Se Si Si Se Se Se Se Si Si Se Se Se Se Si Si Se Se Se Se Si Si Se Se Se Se Si Si Se Se Se Se Si Si Se Se Se Se Si Si Se Se Se Se Si Si Se Se K K K Bi K K Bi K K K K Bi K K Bi K K K K Bi K K Bi K K K K Bi K K Bi K K K K Bi K K Bi K", "substrate_atoms": 48, "positions_from_the_learned_potential_A": [[5.83, 3.57, 6.9], [2.91, 5.56, 8.24], [4.37, 3.85, 8.63], [1.44, 3.85, 8.63], [2.9, 2.14, 8.98], [5.83, 4.13, 10.36], [0.0, 0.34, 12.02], [2.93, 2.37, 13.29], [4.39, 0.67, 13.75], [1.46, 0.67, 13.75], [0.0, 4.66, 14.2], [0.0, 1.01, 15.47], [2.93, 2.84, 17.12], [0.0, 4.87, 18.39], [1.46, 3.18, 18.84], [4.39, 3.18, 18.84], [0.0, 1.48, 19.3], [2.93, 3.51, 20.57], [5.8, 5.04, 22.11], [5.77, 1.72, 24.26], [1.38, 11.31, 24.2], [4.31, 11.31, 24.21], [2.87, 3.84, 24.45], [2.84, 11.35, 26.0], [2.91, 9.25, 6.9], [5.83, 11.24, 8.24], [1.44, 9.53, 8.63], [4.37, 9.53, 8.63], [5.83, 7.82, 8.98], [2.91, 9.81, 10.36], [2.93, 6.02, 12.02], [0.0, 8.05, 13.29], [1.46, 6.35, 13.75], [4.39, 6.35, 13.75], [2.93, 10.34, 14.2], [2.93, 6.69, 15.47], [0.0, 8.52, 17.12], [2.93, 10.55, 18.39], [4.39, 8.86, 18.84], [1.46, 8.86, 18.84], [2.93, 7.16, 19.3], [0.0, 9.19, 20.57], [2.85, 11.27, 22.46], [2.87, 7.18, 23.3], [4.33, 5.49, 23.79], [1.4, 5.49, 23.79], [5.77, 9.55, 24.32], [5.8, 6.02, 25.5], [5.76, 2.63, 53.58], [2.83, 6.36, 51.82], [2.83, 10.25, 51.82], [2.83, 2.62, 51.63], [5.75, 4.51, 49.97], [5.76, 0.74, 49.96], [5.76, 8.3, 50.24], [2.83, 2.62, 48.14], [2.84, 8.3, 48.32], [5.76, 6.41, 46.43], [5.76, 10.2, 46.43], [5.76, 2.62, 46.37], [2.83, 4.51, 44.64], [2.83, 0.73, 44.64], [2.83, 8.3, 44.7], [5.76, 2.62, 42.86], [5.76, 8.3, 42.88], [2.83, 6.41, 41.1], [2.84, 10.2, 41.1], [2.83, 2.62, 41.04], [5.76, 4.51, 39.31], [5.76, 0.73, 39.3], [5.76, 8.3, 39.36], [2.83, 2.62, 37.52], [2.83, 8.3, 37.55], [5.76, 6.41, 35.76], [5.76, 10.2, 35.76], [5.76, 2.62, 35.7], [2.83, 4.51, 33.97], [2.83, 0.73, 33.97], [2.83, 8.3, 34.03], [5.76, 2.54, 32.02], [5.76, 8.47, 32.24], [2.82, 6.53, 30.44], [2.84, 10.4, 30.13], [2.84, 2.74, 30.2], [5.75, 4.64, 28.63], [5.77, 0.8, 28.08], [5.75, 8.47, 28.82], [2.83, 8.08, 26.61]], "relaxed_positions_A": [[5.83, 3.57, 6.9], [2.91, 5.56, 8.24], [4.37, 3.85, 8.63], [1.44, 3.85, 8.63], [2.9, 2.14, 8.98], [5.83, 4.13, 10.36], [0.0, 0.34, 12.02], [2.93, 2.37, 13.29], [4.39, 0.67, 13.75], [1.46, 0.67, 13.75], [0.0, 4.66, 14.2], [0.0, 1.01, 15.47], [2.93, 2.84, 17.12], [0.0, 4.87, 18.39], [1.46, 3.18, 18.84], [4.39, 3.18, 18.84], [0.0, 1.48, 19.3], [2.93, 3.51, 20.57], [5.8, 5.08, 22.1], [5.78, 1.72, 24.27], [1.39, 11.31, 24.21], [4.31, 11.31, 24.21], [2.87, 3.84, 24.42], [2.85, 11.32, 26.01], [2.91, 9.25, 6.9], [5.83, 11.24, 8.24], [1.44, 9.53, 8.63], [4.37, 9.53, 8.63], [5.83, 7.82, 8.98], [2.91, 9.81, 10.36], [2.93, 6.02, 12.02], [0.0, 8.05, 13.29], [1.46, 6.35, 13.75], [4.39, 6.35, 13.75], [2.93, 10.34, 14.2], [2.93, 6.69, 15.47], [0.0, 8.52, 17.12], [2.93, 10.55, 18.39], [4.39, 8.86, 18.84], [1.46, 8.86, 18.84], [2.93, 7.16, 19.3], [0.0, 9.19, 20.57], [2.85, 11.26, 22.45], [2.87, 7.2, 23.32], [4.34, 5.5, 23.82], [1.4, 5.5, 23.82], [5.78, 9.55, 24.26], [5.8, 6.03, 25.53], [5.76, 2.62, 53.56], [2.83, 6.35, 51.81], [2.83, 10.25, 51.81], [2.83, 2.62, 51.62], [5.75, 4.5, 49.96], [5.75, 0.73, 49.95], [5.76, 8.3, 50.23], [2.83, 2.61, 48.13], [2.83, 8.29, 48.31], [5.76, 6.4, 46.42], [5.76, 10.19, 46.42], [5.76, 2.62, 46.36], [2.83, 4.51, 44.63], [2.83, 0.73, 44.63], [2.83, 8.3, 44.69], [5.76, 2.62, 42.85], [5.76, 8.3, 42.87], [2.83, 6.4, 41.08], [2.83, 10.19, 41.09], [2.83, 2.62, 41.03], [5.76, 4.51, 39.3], [5.76, 0.73, 39.29], [5.76, 8.3, 39.35], [2.83, 2.62, 37.51], [2.83, 8.3, 37.53], [5.76, 6.4, 35.75], [5.76, 10.19, 35.75], [5.76, 2.62, 35.69], [2.83, 4.51, 33.96], [2.83, 0.73, 33.96], [2.83, 8.3, 34.02], [5.76, 2.54, 32.03], [5.76, 8.49, 32.24], [2.83, 6.54, 30.47], [2.83, 10.41, 30.12], [2.83, 2.77, 30.14], [5.75, 4.65, 28.61], [5.77, 0.83, 28.1], [5.76, 8.45, 28.79], [2.83, 8.08, 26.67]], "largest_force_eV_per_A": 0.037}, "notes_on_the_results": {"warnings": ["K₃Bi's bare levels, and so the dipole, are those of its partly filled plane, and may be far from a real surface's. So may the line-up, where the crystals hardly bond.", "Spin–orbit coupling may close or invert K₃Bi's gap, so its edges may be out by a few tenths of an eV.", "The comparison with measurements had no search of the whole zone, and took every spin–orbit shift from r²SCAN, so it doesn't test how the edges of K₃Bi are found here."]}, "run_times": ["structure search with the learned potential PET-MAD and D3 (88 atoms): 122 s on 16 vCPUs (Intel Xeon).", "r²SCAN+rVV10 potentials and edges of a bulk crystal in our DFT code, 2 runs (6 to 8 atoms): 6 to 8 s each on 16 vCPUs (AMD EPYC).", "HSE06 band edges of a bulk crystal in our DFT code, 2 runs (6 to 8 atoms): 11 to 17 s each on 16 vCPUs (AMD EPYC).", "r²SCAN+rVV10 relaxation of a slab in our DFT code, 3 runs (40 to 88 atoms): 32 to 261 s each on 16 vCPUs (AMD EPYC).", "r²SCAN+rVV10 single point of a slab in our DFT code, 3 runs (40 to 88 atoms): 53 to 170 s each on 16 vCPUs (AMD EPYC, Intel Xeon).", "HSE06 band edges of SiSe₂, at listed points and over the zone, in our DFT code (6 atoms): 18 s on 16 vCPUs (Intel Xeon).", "HSE06 band edges of K₃Bi, at listed points and over the zone, in our DFT code (8 atoms): 13 s on 16 vCPUs (Intel Xeon).", "HSE06 band edges of K₃Bi over the zone, without and with spin–orbit coupling, each started from r²SCAN, in our DFT code (8 atoms): 55 s on 16 vCPUs (Intel Xeon)."]}